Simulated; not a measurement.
{"series": "Pd clusters on Ru(0001), with a quarter layer of O in hcp hollows (2×2)", "what_changes": "the number of atoms", "about": "These values are gathered from the members' own records, and the series may have further members that aren't given here. A pair of members is compared in the methods that have both. The methods disagree on it if two put it in opposite orders, each by more than any stated margin, and it's otherwise too close to tell if one is within that margin. Signs are counted likewise. A percentage is null where the mean size is within the margin. Agreement between methods doesn't show that they're right.", "quantities": [{"quantity": "binding of the last atom, against a lone adatom, in eV", "methods_and_checks": ["Slab DFT in our DFT code, on the lowest flat and heaped clusters that a search with learned potentials and DFT found. Each semilocal method relaxed those, and any hybrid's or VASP's values are single points. A positive binding is a gain. One that breaks or much stretches a bond of the slab counts as reacted, and is used only where no other was found, or where most clusters react. A cluster is heaped if an atom sits on top of others, or stands over 1.2 Å above one and clearly further from the slab, so an upright one counts. Any other is called flat, and can be tilted, puckered or even three-dimensional. Either may be a saddle. This method missed our own marks against measurements. In r²SCAN+rVV10, dimers' binding on metals had a median error of 47% (0.09 eV; always guessing the measured median gives 34%), too strong in 6 of 14, with the right sign in 10 of 11 changes over 0.1 eV. Lone atoms' binding, nearly all on metals, had a median error of 26% (0.53 eV; always guessing the measured median gives 15%), too strong in 21 of 26, with the right sign in 48 of 62 changes over 0.1 eV. Whether the flat cluster of six is the lower gave the observed wetting in 50 of 59 pairs, and wrongly said 'wets' in 9 and 'does not wet' in 0, while guessing that metals alone are wetted gets 50. No nitride, silica or passivated face was among these. The search can miss a form's lowest cluster, and the slab, its mesh or a sheet's cell can be too small. A search of twice the effort from another seed, on 25 random pairs whose surface mostly stays intact, ended over 0.1 eV lower for 8 of 129 structures and as much higher for 1 (by at most 1.2 eV, or 11% of that one's binding against free atoms). It found 6 forms that the first hadn't, and missed 3. With a denser mesh (and a metal one layer thicker) or a wider sheet, the binding per atom of 12 clusters of four against free atoms moved by at most 0.09 eV (2%). Heaped less flat moved by at most 0.11 eV (10% of its mean size), but for one case whose new search missed the lowest heap, by 2.0 eV."], "members": [{"member": "2 atoms", "note": "Its own record lists doubts.", "r²SCAN+rVV10": 0.08, "RPBE": -0.08, "PBEsol": 0.12}, {"member": "3 atoms", "note": "Its own record lists doubts.", "r²SCAN+rVV10": 0.41, "RPBE": 0.21, "PBEsol": 0.45}, {"member": "4 atoms", "note": "A reacted structure lies 0.3 eV lower in r²SCAN+rVV10. Its own record lists doubts.", "r²SCAN+rVV10": 0.25, "RPBE": 0.08, "PBEsol": 0.26}, {"member": "5 atoms", "note": "A reacted structure lies 0.6 eV lower in r²SCAN+rVV10. Its own record lists doubts.", "r²SCAN+rVV10": 0.41, "RPBE": 0.19, "PBEsol": 0.45}, {"member": "6 atoms", "note": "A reacted structure lies 0.9 eV lower in r²SCAN+rVV10. Its own record lists doubts.", "r²SCAN+rVV10": 0.2, "RPBE": -0.01, "PBEsol": 0.22}], "agreement": {"margin": 0.05, "all methods": {"on_each_member's_sign": {"agree": 3, "disagree": 1, "too_close_to_tell": 1}, "on_each_pair's_order": {"agree": 8, "disagree": 0, "too_close_to_tell": 2}}, "RPBE against r²SCAN+rVV10": {"on_each_member's_sign": {"agree": 3, "disagree": 1, "too_close_to_tell": 1}, "on_each_pair's_order": {"agree": 8, "disagree": 0, "too_close_to_tell": 2}, "mean_difference": -0.192, "mean_absolute_difference_as_percent_of_the_mean_size": 71.1, "mean_absolute_difference_in_changes_between_members_as_percent_of_their_mean_size": 18.4}, "PBEsol against r²SCAN+rVV10": {"on_each_member's_sign": {"agree": 5, "disagree": 0}, "on_each_pair's_order": {"agree": 8, "disagree": 0, "too_close_to_tell": 2}, "mean_difference": 0.03, "mean_absolute_difference_as_percent_of_the_mean_size": 11.1, "mean_absolute_difference_in_changes_between_members_as_percent_of_their_mean_size": 9.2}}}, {"quantity": "energy per atom over the bulk metal, in eV", "methods_and_checks": ["Slab DFT in our DFT code, on the lowest flat and heaped clusters that a search with learned potentials and DFT found. Each semilocal method relaxed those, and any hybrid's or VASP's values are single points. A positive binding is a gain. One that breaks or much stretches a bond of the slab counts as reacted, and is used only where no other was found, or where most clusters react. A cluster is heaped if an atom sits on top of others, or stands over 1.2 Å above one and clearly further from the slab, so an upright one counts. Any other is called flat, and can be tilted, puckered or even three-dimensional. Either may be a saddle. This method missed our own marks against measurements. In r²SCAN+rVV10, dimers' binding on metals had a median error of 47% (0.09 eV; always guessing the measured median gives 34%), too strong in 6 of 14, with the right sign in 10 of 11 changes over 0.1 eV. Lone atoms' binding, nearly all on metals, had a median error of 26% (0.53 eV; always guessing the measured median gives 15%), too strong in 21 of 26, with the right sign in 48 of 62 changes over 0.1 eV. Whether the flat cluster of six is the lower gave the observed wetting in 50 of 59 pairs, and wrongly said 'wets' in 9 and 'does not wet' in 0, while guessing that metals alone are wetted gets 50. No nitride, silica or passivated face was among these. The search can miss a form's lowest cluster, and the slab, its mesh or a sheet's cell can be too small. A search of twice the effort from another seed, on 25 random pairs whose surface mostly stays intact, ended over 0.1 eV lower for 8 of 129 structures and as much higher for 1 (by at most 1.2 eV, or 11% of that one's binding against free atoms). It found 6 forms that the first hadn't, and missed 3. With a denser mesh (and a metal one layer thicker) or a wider sheet, the binding per atom of 12 clusters of four against free atoms moved by at most 0.09 eV (2%). Heaped less flat moved by at most 0.11 eV (10% of its mean size), but for one case whose new search missed the lowest heap, by 2.0 eV."], "members": [{"member": "2 atoms", "note": "Its own record lists doubts.", "r²SCAN+rVV10": 0.71, "RPBE": 0.51, "PBEsol": 0.71}, {"member": "3 atoms", "note": "Its own record lists doubts.", "r²SCAN+rVV10": 0.58, "RPBE": 0.42, "PBEsol": 0.58}, {"member": "4 atoms", "note": "A reacted structure lies 0.3 eV lower in r²SCAN+rVV10. Its own record lists doubts.", "r²SCAN+rVV10": 0.56, "RPBE": 0.41, "PBEsol": 0.57}, {"member": "5 atoms", "note": "A reacted structure lies 0.6 eV lower in r²SCAN+rVV10. Its own record lists doubts.", "r²SCAN+rVV10": 0.52, "RPBE": 0.39, "PBEsol": 0.52}, {"member": "6 atoms", "note": "A reacted structure lies 0.9 eV lower in r²SCAN+rVV10. Its own record lists doubts.", "r²SCAN+rVV10": 0.52, "RPBE": 0.4, "PBEsol": 0.52}], "agreement": {"margin": 0.04, "all methods": {"on_each_member's_sign": {"agree": 5, "disagree": 0}, "on_each_pair's_order": {"agree": 4, "disagree": 0, "too_close_to_tell": 6}}, "RPBE against r²SCAN+rVV10": {"on_each_member's_sign": {"agree": 5, "disagree": 0}, "on_each_pair's_order": {"agree": 4, "disagree": 0, "too_close_to_tell": 6}, "mean_difference": -0.152, "mean_absolute_difference_as_percent_of_the_mean_size": 26.3, "mean_absolute_difference_in_changes_between_members_as_percent_of_their_mean_size": 43.2}, "PBEsol against r²SCAN+rVV10": {"on_each_member's_sign": {"agree": 5, "disagree": 0}, "on_each_pair's_order": {"agree": 6, "disagree": 0, "too_close_to_tell": 4}, "mean_difference": 0.002, "mean_absolute_difference_as_percent_of_the_mean_size": 0.3, "mean_absolute_difference_in_changes_between_members_as_percent_of_their_mean_size": 4.5}}}, {"quantity": "heaped less flat, for the whole cluster (positive if flat is lower), in eV", "methods_and_checks": ["Slab DFT in our DFT code, on the lowest flat and heaped clusters that a search with learned potentials and DFT found. Each semilocal method relaxed those, and any hybrid's or VASP's values are single points. A positive binding is a gain. One that breaks or much stretches a bond of the slab counts as reacted, and is used only where no other was found, or where most clusters react. A cluster is heaped if an atom sits on top of others, or stands over 1.2 Å above one and clearly further from the slab, so an upright one counts. Any other is called flat, and can be tilted, puckered or even three-dimensional. Either may be a saddle. This method missed our own marks against measurements. In r²SCAN+rVV10, dimers' binding on metals had a median error of 47% (0.09 eV; always guessing the measured median gives 34%), too strong in 6 of 14, with the right sign in 10 of 11 changes over 0.1 eV. Lone atoms' binding, nearly all on metals, had a median error of 26% (0.53 eV; always guessing the measured median gives 15%), too strong in 21 of 26, with the right sign in 48 of 62 changes over 0.1 eV. Whether the flat cluster of six is the lower gave the observed wetting in 50 of 59 pairs, and wrongly said 'wets' in 9 and 'does not wet' in 0, while guessing that metals alone are wetted gets 50. No nitride, silica or passivated face was among these. The search can miss a form's lowest cluster, and the slab, its mesh or a sheet's cell can be too small. A search of twice the effort from another seed, on 25 random pairs whose surface mostly stays intact, ended over 0.1 eV lower for 8 of 129 structures and as much higher for 1 (by at most 1.2 eV, or 11% of that one's binding against free atoms). It found 6 forms that the first hadn't, and missed 3. With a denser mesh (and a metal one layer thicker) or a wider sheet, the binding per atom of 12 clusters of four against free atoms moved by at most 0.09 eV (2%). Heaped less flat moved by at most 0.11 eV (10% of its mean size), but for one case whose new search missed the lowest heap, by 2.0 eV."], "members": [{"member": "4 atoms", "note": "A reacted structure lies 0.3 eV lower in r²SCAN+rVV10. Its own record lists doubts.", "r²SCAN+rVV10": 1.04, "RPBE": 0.66, "PBEsol": 0.9}, {"member": "5 atoms", "note": "A reacted structure lies 0.6 eV lower in r²SCAN+rVV10. Its own record lists doubts.", "r²SCAN+rVV10": 1.14, "RPBE": 0.72, "PBEsol": 1.04}, {"member": "6 atoms", "note": "A reacted structure lies 0.9 eV lower in r²SCAN+rVV10. Its own record lists doubts.", "r²SCAN+rVV10": 0.89, "RPBE": 0.49, "PBEsol": 0.79}], "agreement": {"margin": 0.05, "all methods": {"on_each_member's_sign": {"agree": 3, "disagree": 0}, "on_each_pair's_order": {"agree": 3, "disagree": 0}}, "RPBE against r²SCAN+rVV10": {"on_each_member's_sign": {"agree": 3, "disagree": 0}, "on_each_pair's_order": {"agree": 3, "disagree": 0}, "mean_difference": -0.4, "mean_absolute_difference_as_percent_of_the_mean_size": 39.1, "mean_absolute_difference_in_changes_between_members_as_percent_of_their_mean_size": 16.0}, "PBEsol against r²SCAN+rVV10": {"on_each_member's_sign": {"agree": 3, "disagree": 0}, "on_each_pair's_order": {"agree": 3, "disagree": 0}, "mean_difference": -0.113, "mean_absolute_difference_as_percent_of_the_mean_size": 11.1, "mean_absolute_difference_in_changes_between_members_as_percent_of_their_mean_size": 16.0}}}]}